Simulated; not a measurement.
{"series": "Selective deposition: InMe₃ [trimethylindium] on a layer of SiMe₃(NMe₂) [(dimethylamino)trimethylsilane] on each surface", "what_changes": "the surface", "about": "These values are gathered from the members' own records, and the series may have further members that aren't given here. A pair of members is compared in the methods that have both. The methods disagree on it if two put it in opposite orders, each by more than any stated margin, and it's otherwise too close to tell if one is within that margin. Signs are counted likewise. A percentage is null where the mean size is within the margin. Agreement between methods doesn't show that they're right.", "quantities": [{"quantity": "the whole precursor's adsorption energy on the full layer, in eV", "methods_and_checks": ["Plane-wave PAW DFT on slabs in the DFT code. Learned potentials proposed the structures, r²SCAN+rVV10 converged them, and any other method is a single point on those. Energies have no zero-point terms. Each member has the fastest of its searched reactions, by transition-state theory at 250 °C and 10 Pa, so the sort can change along the series. A product can fall back until its by-product leaves, or until a further step uses it up, which is assumed to take a second. An H atom that splits off an arriving molecule on a metal is assumed not to return. The layer is one packing in a small periodic cell, on an ideal slab, and a missing molecule repeats in every cell. A real layer has a range of gaps, and boundaries and dirt, and can spread aside to make room. A co-reactant can also change it, as by hydrolysing a silane's remaining ligands. So these numbers don't say whether a real film grows. No barrier in a layer has been checked against a measurement. Forty cases on layers were searched again, from another seed and with twice the effort. In r²SCAN+rVV10, 76 bound states moved by 0.06 eV on average (5% of the binding), and three were lower by 0.2 to 0.9 eV. 126 reactions' tops moved by 0.15 eV (13% of their mean distance from the gas's level): 12 were lower by 0.2 to 1.3 eV, and 14 higher by 0.2 to 1.0. So the fastest rate at 250 °C moved over a hundredfold on 17 of 75 faces. Both searches share their potentials and their rules for sites, and can miss the same path. These are calculated steps on ideal slabs, and no forecast of whether or where a film grows, even where the methods agree. A rule that we built on such steps called 22 of 50 published cases of selective deposition rightly (44%), where always saying “no selectivity” gets 25."], "members": [{"member": "amorphous Al₂O₃ with 7.2 OH per nm²", "r²SCAN+rVV10": -0.7, "rev-vdW-DF2": -0.6, "optB88-vdW": -0.83, "HSE06-D3(BJ)": -0.77, "ωB97M-V": -0.71}, {"member": "amorphous HfO₂ with 6.7 OH per nm²", "r²SCAN+rVV10": -0.76, "rev-vdW-DF2": -0.34, "optB88-vdW": -0.65, "HSE06-D3(BJ)": -0.83, "ωB97M-V": -0.89}, {"member": "amorphous SiO₂ with 4.1 OH per nm²", "r²SCAN+rVV10": -0.61, "rev-vdW-DF2": -0.43, "optB88-vdW": -0.74, "HSE06-D3(BJ)": -0.61, "ωB97M-V": -0.71}, {"member": "bare Mo(110)", "r²SCAN+rVV10": -0.51, "rev-vdW-DF2": -0.36, "optB88-vdW": -0.54}], "agreement": {"margin": 0.1, "all methods": {"on_each_member's_sign": {"agree": 4, "disagree": 0}, "on_each_pair's_order": {"agree": 1, "disagree": 1, "too_close_to_tell": 4}}, "rev-vdW-DF2 against r²SCAN+rVV10": {"on_each_member's_sign": {"agree": 4, "disagree": 0}, "on_each_pair's_order": {"agree": 1, "disagree": 0, "too_close_to_tell": 5}, "mean_difference": 0.212, "mean_absolute_difference_as_percent_of_the_mean_size": 32.9, "mean_absolute_difference_in_changes_between_members_as_percent_of_their_mean_size": 117.9}, "optB88-vdW against r²SCAN+rVV10": {"on_each_member's_sign": {"agree": 4, "disagree": 0}, "on_each_pair's_order": {"agree": 2, "disagree": 0, "too_close_to_tell": 4}, "mean_difference": -0.045, "mean_absolute_difference_as_percent_of_the_mean_size": 15.5, "mean_absolute_difference_in_changes_between_members_as_percent_of_their_mean_size": 97.6}, "HSE06-D3(BJ) against r²SCAN+rVV10": {"on_each_member's_sign": {"agree": 3, "disagree": 0}, "on_each_pair's_order": {"agree": 1, "disagree": 0, "too_close_to_tell": 2}, "mean_difference": -0.0467, "mean_absolute_difference_as_percent_of_the_mean_size": 6.8, "mean_absolute_difference_in_changes_between_members_as_percent_of_their_mean_size": 46.7}, "ωB97M-V against r²SCAN+rVV10": {"on_each_member's_sign": {"agree": 3, "disagree": 0}, "on_each_pair's_order": {"agree": 1, "disagree": 0, "too_close_to_tell": 2}, "mean_difference": -0.08, "mean_absolute_difference_as_percent_of_the_mean_size": 11.6, "mean_absolute_difference_in_changes_between_members_as_percent_of_their_mean_size": 80.0}}}, {"quantity": "the energy of the fastest reaction's top on the full layer, from the reactants, in eV", "methods_and_checks": ["Plane-wave PAW DFT on slabs in the DFT code. Learned potentials proposed the structures, r²SCAN+rVV10 converged them, and any other method is a single point on those. Energies have no zero-point terms. Each member has the fastest of its searched reactions, by transition-state theory at 250 °C and 10 Pa, so the sort can change along the series. A product can fall back until its by-product leaves, or until a further step uses it up, which is assumed to take a second. An H atom that splits off an arriving molecule on a metal is assumed not to return. The layer is one packing in a small periodic cell, on an ideal slab, and a missing molecule repeats in every cell. A real layer has a range of gaps, and boundaries and dirt, and can spread aside to make room. A co-reactant can also change it, as by hydrolysing a silane's remaining ligands. So these numbers don't say whether a real film grows. No barrier in a layer has been checked against a measurement. Forty cases on layers were searched again, from another seed and with twice the effort. In r²SCAN+rVV10, 76 bound states moved by 0.06 eV on average (5% of the binding), and three were lower by 0.2 to 0.9 eV. 126 reactions' tops moved by 0.15 eV (13% of their mean distance from the gas's level): 12 were lower by 0.2 to 1.3 eV, and 14 higher by 0.2 to 1.0. So the fastest rate at 250 °C moved over a hundredfold on 17 of 75 faces. Both searches share their potentials and their rules for sites, and can miss the same path. These are calculated steps on ideal slabs, and no forecast of whether or where a film grows, even where the methods agree. A rule that we built on such steps called 22 of 50 published cases of selective deposition rightly (44%), where always saying “no selectivity” gets 25."], "members": [{"member": "amorphous Al₂O₃ with 7.2 OH per nm²", "note": "O–H* + InMe₃ → O–InMe₂* + CH₄. Its top is a constrained structure, and no saddle.", "r²SCAN+rVV10": 0.26, "rev-vdW-DF2": 0.63, "optB88-vdW": 0.32, "HSE06-D3(BJ)": 0.39, "ωB97M-V": 0.22}, {"member": "amorphous HfO₂ with 6.7 OH per nm²", "note": "O–H* + InMe₃ → O–InMe₂* + CH₄.", "r²SCAN+rVV10": -0.24, "rev-vdW-DF2": 0.12, "optB88-vdW": -0.16, "HSE06-D3(BJ)": -0.21, "ωB97M-V": -0.17}, {"member": "amorphous SiO₂ with 4.1 OH per nm²", "note": "O–H* + InMe₃ → O–InMe₂* + CH₄.", "r²SCAN+rVV10": 0.57, "rev-vdW-DF2": 0.89, "optB88-vdW": 0.64, "HSE06-D3(BJ)": 0.82, "ωB97M-V": 0.68}, {"member": "bare Mo(110)", "note": "InMe₃ → InMe₂* + Me*, where the product has changes beyond this equation (1 more CH₃ parted from the In). Its top is a constrained structure, and no saddle. Somewhere on its path inhibitors have moved across the face, with no barrier calculated for that. Somewhere on its path other bonds changed too, or an inhibitor was pushed up.", "r²SCAN+rVV10": 0.12, "rev-vdW-DF2": 0.39, "optB88-vdW": 0.35}], "agreement": {"margin": 0.1, "all methods": {"on_each_member's_sign": {"agree": 3, "disagree": 1}, "on_each_pair's_order": {"agree": 5, "disagree": 0, "too_close_to_tell": 1}}, "rev-vdW-DF2 against r²SCAN+rVV10": {"on_each_member's_sign": {"agree": 3, "disagree": 1}, "on_each_pair's_order": {"agree": 6, "disagree": 0}, "mean_difference": 0.33, "mean_absolute_difference_as_percent_of_the_mean_size": 110.9, "mean_absolute_difference_in_changes_between_members_as_percent_of_their_mean_size": 13.2}, "optB88-vdW against r²SCAN+rVV10": {"on_each_member's_sign": {"agree": 4, "disagree": 0}, "on_each_pair's_order": {"agree": 5, "disagree": 0, "too_close_to_tell": 1}, "mean_difference": 0.11, "mean_absolute_difference_as_percent_of_the_mean_size": 37.0, "mean_absolute_difference_in_changes_between_members_as_percent_of_their_mean_size": 20.2}, "HSE06-D3(BJ) against r²SCAN+rVV10": {"on_each_member's_sign": {"agree": 3, "disagree": 0}, "on_each_pair's_order": {"agree": 3, "disagree": 0}, "mean_difference": 0.137, "mean_absolute_difference_as_percent_of_the_mean_size": 38.3, "mean_absolute_difference_in_changes_between_members_as_percent_of_their_mean_size": 27.2}, "ωB97M-V against r²SCAN+rVV10": {"on_each_member's_sign": {"agree": 3, "disagree": 0}, "on_each_pair's_order": {"agree": 3, "disagree": 0}, "mean_difference": 0.0467, "mean_absolute_difference_as_percent_of_the_mean_size": 20.6, "mean_absolute_difference_in_changes_between_members_as_percent_of_their_mean_size": 18.5}}}, {"quantity": "the whole precursor's adsorption energy on the layer with one molecule missing, in eV", "methods_and_checks": ["Plane-wave PAW DFT on slabs in the DFT code. Learned potentials proposed the structures, r²SCAN+rVV10 converged them, and any other method is a single point on those. Energies have no zero-point terms. Each member has the fastest of its searched reactions, by transition-state theory at 250 °C and 10 Pa, so the sort can change along the series. A product can fall back until its by-product leaves, or until a further step uses it up, which is assumed to take a second. An H atom that splits off an arriving molecule on a metal is assumed not to return. The layer is one packing in a small periodic cell, on an ideal slab, and a missing molecule repeats in every cell. A real layer has a range of gaps, and boundaries and dirt, and can spread aside to make room. A co-reactant can also change it, as by hydrolysing a silane's remaining ligands. So these numbers don't say whether a real film grows. No barrier in a layer has been checked against a measurement. Forty cases on layers were searched again, from another seed and with twice the effort. In r²SCAN+rVV10, 76 bound states moved by 0.06 eV on average (5% of the binding), and three were lower by 0.2 to 0.9 eV. 126 reactions' tops moved by 0.15 eV (13% of their mean distance from the gas's level): 12 were lower by 0.2 to 1.3 eV, and 14 higher by 0.2 to 1.0. So the fastest rate at 250 °C moved over a hundredfold on 17 of 75 faces. Both searches share their potentials and their rules for sites, and can miss the same path. These are calculated steps on ideal slabs, and no forecast of whether or where a film grows, even where the methods agree. A rule that we built on such steps called 22 of 50 published cases of selective deposition rightly (44%), where always saying “no selectivity” gets 25."], "members": [{"member": "amorphous Al₂O₃ with 7.2 OH per nm²", "r²SCAN+rVV10": -1.32, "rev-vdW-DF2": -1.08, "optB88-vdW": -1.36, "HSE06-D3(BJ)": -1.35}, {"member": "amorphous HfO₂ with 6.7 OH per nm²", "r²SCAN+rVV10": -1.25, "rev-vdW-DF2": -0.92, "optB88-vdW": -1.21, "HSE06-D3(BJ)": -1.36, "ωB97M-V": -1.32}, {"member": "amorphous SiO₂ with 4.1 OH per nm²", "r²SCAN+rVV10": -0.72, "rev-vdW-DF2": -0.54, "optB88-vdW": -0.76, "HSE06-D3(BJ)": -0.71, "ωB97M-V": -0.74}, {"member": "bare Mo(110)", "r²SCAN+rVV10": -0.73, "rev-vdW-DF2": -0.58, "optB88-vdW": -0.71}], "agreement": {"margin": 0.1, "all methods": {"on_each_member's_sign": {"agree": 4, "disagree": 0}, "on_each_pair's_order": {"agree": 4, "disagree": 0, "too_close_to_tell": 2}}, "rev-vdW-DF2 against r²SCAN+rVV10": {"on_each_member's_sign": {"agree": 4, "disagree": 0}, "on_each_pair's_order": {"agree": 4, "disagree": 0, "too_close_to_tell": 2}, "mean_difference": 0.225, "mean_absolute_difference_as_percent_of_the_mean_size": 22.4, "mean_absolute_difference_in_changes_between_members_as_percent_of_their_mean_size": 25.9}, "optB88-vdW against r²SCAN+rVV10": {"on_each_member's_sign": {"agree": 4, "disagree": 0}, "on_each_pair's_order": {"agree": 4, "disagree": 0, "too_close_to_tell": 2}, "mean_difference": -0.005, "mean_absolute_difference_as_percent_of_the_mean_size": 3.5, "mean_absolute_difference_in_changes_between_members_as_percent_of_their_mean_size": 12.9}, "HSE06-D3(BJ) against r²SCAN+rVV10": {"on_each_member's_sign": {"agree": 3, "disagree": 0}, "on_each_pair's_order": {"agree": 2, "disagree": 0, "too_close_to_tell": 1}, "mean_difference": -0.0433, "mean_absolute_difference_as_percent_of_the_mean_size": 4.6, "mean_absolute_difference_in_changes_between_members_as_percent_of_their_mean_size": 20.0}, "ωB97M-V against r²SCAN+rVV10": {"on_each_member's_sign": {"agree": 2, "disagree": 0}, "on_each_pair's_order": {"agree": 1, "disagree": 0}, "mean_difference": -0.045, "mean_absolute_difference_as_percent_of_the_mean_size": 4.6, "mean_absolute_difference_in_changes_between_members_as_percent_of_their_mean_size": 9.4}}}, {"quantity": "the energy of the fastest reaction's top on the layer with one molecule missing, from the reactants, in eV", "methods_and_checks": ["Plane-wave PAW DFT on slabs in the DFT code. Learned potentials proposed the structures, r²SCAN+rVV10 converged them, and any other method is a single point on those. Energies have no zero-point terms. Each member has the fastest of its searched reactions, by transition-state theory at 250 °C and 10 Pa, so the sort can change along the series. A product can fall back until its by-product leaves, or until a further step uses it up, which is assumed to take a second. An H atom that splits off an arriving molecule on a metal is assumed not to return. The layer is one packing in a small periodic cell, on an ideal slab, and a missing molecule repeats in every cell. A real layer has a range of gaps, and boundaries and dirt, and can spread aside to make room. A co-reactant can also change it, as by hydrolysing a silane's remaining ligands. So these numbers don't say whether a real film grows. No barrier in a layer has been checked against a measurement. Forty cases on layers were searched again, from another seed and with twice the effort. In r²SCAN+rVV10, 76 bound states moved by 0.06 eV on average (5% of the binding), and three were lower by 0.2 to 0.9 eV. 126 reactions' tops moved by 0.15 eV (13% of their mean distance from the gas's level): 12 were lower by 0.2 to 1.3 eV, and 14 higher by 0.2 to 1.0. So the fastest rate at 250 °C moved over a hundredfold on 17 of 75 faces. Both searches share their potentials and their rules for sites, and can miss the same path. These are calculated steps on ideal slabs, and no forecast of whether or where a film grows, even where the methods agree. A rule that we built on such steps called 22 of 50 published cases of selective deposition rightly (44%), where always saying “no selectivity” gets 25."], "members": [{"member": "amorphous Al₂O₃ with 7.2 OH per nm²", "note": "O–H* + InMe₃ → O–InMe₂* + CH₄.", "r²SCAN+rVV10": -0.51, "rev-vdW-DF2": -0.29, "optB88-vdW": -0.52, "HSE06-D3(BJ)": -0.46}, {"member": "amorphous HfO₂ with 6.7 OH per nm²", "note": "O–H* + InMe₃ → O–InMe₂* + CH₄.", "r²SCAN+rVV10": -0.38, "rev-vdW-DF2": -0.11, "optB88-vdW": -0.39, "HSE06-D3(BJ)": -0.4, "ωB97M-V": -0.26}, {"member": "amorphous SiO₂ with 4.1 OH per nm²", "note": "O–H* + InMe₃ → O–InMe₂* + CH₄.", "r²SCAN+rVV10": -0.06, "rev-vdW-DF2": 0.19, "optB88-vdW": -0.04, "HSE06-D3(BJ)": 0.09, "ωB97M-V": 0.07}, {"member": "bare Mo(110)", "note": "InMe₃ → InMe₂* + Me*, where the product has changes beyond this equation (1 more CH₃ parted from the In). It's taken to have no barrier, which DFT didn't test. Somewhere on its path other bonds changed too, or an inhibitor was pushed up."}], "agreement": {"margin": 0.1, "all methods": {"on_each_member's_sign": {"agree": 2, "disagree": 0, "too_close_to_tell": 1}, "on_each_pair's_order": {"agree": 2, "disagree": 0, "too_close_to_tell": 1}}, "rev-vdW-DF2 against r²SCAN+rVV10": {"on_each_member's_sign": {"agree": 2, "disagree": 0, "too_close_to_tell": 1}, "on_each_pair's_order": {"agree": 3, "disagree": 0}, "mean_difference": 0.247, "mean_absolute_difference_as_percent_of_the_mean_size": 77.9, "mean_absolute_difference_in_changes_between_members_as_percent_of_their_mean_size": 11.1}, "optB88-vdW against r²SCAN+rVV10": {"on_each_member's_sign": {"agree": 2, "disagree": 0, "too_close_to_tell": 1}, "on_each_pair's_order": {"agree": 3, "disagree": 0}, "mean_difference": 0.0, "mean_absolute_difference_as_percent_of_the_mean_size": 4.2, "mean_absolute_difference_in_changes_between_members_as_percent_of_their_mean_size": 6.7}, "HSE06-D3(BJ) against r²SCAN+rVV10": {"on_each_member's_sign": {"agree": 2, "disagree": 0, "too_close_to_tell": 1}, "on_each_pair's_order": {"agree": 2, "disagree": 0, "too_close_to_tell": 1}, "mean_difference": 0.06, "mean_absolute_difference_as_percent_of_the_mean_size": 23.2, "mean_absolute_difference_in_changes_between_members_as_percent_of_their_mean_size": 37.8}, "ωB97M-V against r²SCAN+rVV10": {"on_each_member's_sign": {"agree": 1, "disagree": 0, "too_close_to_tell": 1}, "on_each_pair's_order": {"agree": 1, "disagree": 0}, "mean_difference": 0.125, "mean_absolute_difference_as_percent_of_the_mean_size": 56.8, "mean_absolute_difference_in_changes_between_members_as_percent_of_their_mean_size": 3.1}}}]}